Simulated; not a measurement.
{"material": "P6₃/mmc MoTe₂(0001) on R-3m NaTmS₂(0001)", "family": "junctions of semiconductors and insulators", "design": {"substrate": "NaTmS2", "film": "MoTe2", "fit": 1}, "method": "One abrupt interface between two stoichiometric slabs in vacuum, at 0 K, with the film strained to the substrate. Indices are on the axes of each space group's standard setting. Each crystal was relaxed beforehand in r²SCAN+rVV10 in VASP. The learned potential PET-MAD ranked its faces and endings, and with D3 chose the arrangement, and but for magnetic metals and some other magnets set the film's thinning and inner displacements and each slab's far face, which DFT holds as they are. r²SCAN+rVV10 in our DFT code (PAW, 480 eV, dipole correction) relaxed up to 6 Å on each side of the interface, and the same atoms of each slab alone, for up to three pairs of endings. The values are those of the pair with the highest work of separation less the cost of its two cuts, which is the potential's less what the bare slabs gain in DFT. Band edges are those of the unstrained bulk crystals in HSE06, plus any spin–orbit shift from r²SCAN in VASP, lined up by the atoms' potentials in each slab's middle, and followed to the interface along any field there.", "check_against_measurements": {"summary": "The valence offsets were compared with published measurements on 103 pairs, whatever face was measured, and the conduction offsets on 40, many of them derived from measured gaps. They were 0.91 and 0.93 eV off (root mean square). Half of the valence offsets were within 0.38 eV, but 19 missed by over 1 eV, and the worst by 3.9 eV. Sorted afterwards, those with a face that is said to be made neutral by a partly filled plane, or with a warning of a field, did no better than predicting no change, and those with a gap of over 6 eV were about 1.2 eV off. The work and the dipole are unchecked. About a fifth of the library was added after this comparison: most of its magnets, ordered alloys and semimetals, every crystal of over 24 atoms, and those with Pr, Nd or a noble gas.", "properties": {"valence offset": {"bar": "missed, with a mean error in a change of 0.92 eV, against a bar of 0.35 and 1.76 for predicting no change", "least_change_taken_as_resolved": "0.95 eV"}, "conduction offset": {"bar": "missed, with a mean error in a change of 0.70 eV, against a bar of 0.35 and 1.42 for predicting no change", "least_change_taken_as_resolved": "0.95 eV"}}}, "known_limit": "Where our DFT code holds a lanthanide's 4f shell in the core, it uses pslibrary's PAW files with an added f projector. That projector was set by agreement with VASP, so a repeat in VASP isn't wholly independent.", "warnings": ["The 4f electrons of Tm are held in the core, as for a trivalent atom, by pslibrary's PAW files with an added f projector that was set by agreement with VASP.", "Nothing tests how far the two crystals would react in time, or whether this interface could be grown. Other faces, endings or oxygen contents can give very different values."], "caution": "Some of these results are doubtful; see the notes after them.", "substrate": {"formula": "NaTmS2", "space_group": "R-3m", "lattice_lengths_A": [3.896, 3.896, 19.649], "face": "(0001)", "cells_in_the_ending": 2, "outer_planes_before_relaxing": "Na, S₂ at 1.8 Å", "on_the_relaxed_bare_face": "each element's outermost atom lies at a depth of 0.0 Å for Na, 1.4 Å for S and 2.9 Å for Tm", "hse06_gap_eV": 3.17, "r2scan_rvv10_gap_without_spin_orbit_coupling_eV": 2.67, "spin_orbit_coupling_included": true, "bare_ionisation_energy_eV": 3.58, "bare_electron_affinity_eV": 0.41}, "film": {"formula": "MoTe2", "space_group": "P6_3/mmc", "lattice_lengths_A": [3.546, 3.546, 14.239], "face": "(0001)", "cells_in_the_ending": 1, "outer_planes_before_relaxing": "Te, Mo at 1.8 Å", "on_the_relaxed_bare_face": "each element's outermost atom lies at a depth of 0.0 Å for Te and 1.9 Å for Mo", "note": "The lattice lengths are the unstrained crystal's, and the bare levels the strained film's.", "hse06_gap_eV": 1.21, "r2scan_rvv10_gap_without_spin_orbit_coupling_eV": 0.9, "spin_orbit_coupling_included": true, "bare_ionisation_energy_eV": 4.94, "bare_electron_affinity_eV": 3.73}, "fit": "8 cells of MoTe₂(0001) on 6 of NaTmS₂(0001), with [11-20] along [1-100], in 78.9 Å² and 168 atoms; the film is strained by −4.8% and −4.8% in the plane and +4.0% along its normal", "values": {"valence_offset_eV": -0.49, "conduction_offset_eV": -2.45, "work_of_separation_J_per_m2": 0.28, "shortest_distance_across_A": 3.11, "interface_dipole_eV": 0.88, "alignment": "staggered (type II), with the lower conduction edge in MoTe₂ and the higher valence edge in NaTmS₂"}, "standard_errors": {}, "definitions": {"valence_offset_eV": "The film's valence edge less the substrate's.", "conduction_offset_eV": "The film's conduction edge less the substrate's.", "work_of_separation_J_per_m2": "The energy to part the interface into two relaxed slabs, with the film still strained.", "shortest_distance_across_A": "The shortest distance between an atom of the substrate and one of the film.", "interface_dipole_eV": "How far joining raises the film's levels against the substrate's, from where a common vacuum level puts them."}, "search": ["the learned potential PET-MAD, with D3's dispersion, relaxed 32 placings, and has a work of separation of 0.41 J/m² for this one", "NaTmS₂(0001) is made neutral by a partly filled outer plane, and ends, before relaxing and in 2 cells of its face, in Na, S₂ at 1.8 Å", "MoTe₂ ends, before relaxing and in one cell of its face, in Te, Mo at 1.8 Å", "the potential has no spin, and was given Y in place of Tm"], "other_endings": [], "bonding": "shortest distance across 3.11 Å (Te–Na, the film's atom first); contacts within 1.17 times their covalent radii and 0.7 Å of both atoms' shortest: Te–Na 5.1 per nm² at 3.11–3.40 Å", "structure": {"cell_A": [[-5.844, -3.374, 0.0], [5.844, -10.122, 0.0], [0.0, 0.0, 61.44]], "symbols": "Na S S Tm Tm S S Na Na S S Tm Tm S S Na Na S S Tm Tm S S Na Na S S Tm Tm S S Na Na S S Tm Tm S S Na Na S S Tm Tm S S Na Na S S Tm Tm S S Na Na S S Tm Tm S S Na Na S S Tm Tm S S Na Te Mo Te Te Mo Te Te Mo Te Te Mo Te Te Mo Te Te Mo Te Te Mo Te Te Mo Te Te Mo Te Te Mo Te Te Mo Te Te Mo Te Te Mo Te Te Mo Te Te Mo Te Te Mo Te Te Mo Te Te Mo Te Te Mo Te Te Mo Te Te Mo Te Te Mo Te Te Mo Te Te Mo Te Te Mo Te Te Mo Te Te Mo Te Te Mo Te Te Mo Te Te Mo Te Te Mo Te Te Mo Te", "substrate_atoms": 72, "positions_from_the_learned_potential_A": [[-0.03, -6.76, 6.92], [-1.95, -7.87, 8.35], [1.94, -7.87, 8.3], [1.96, -5.62, 9.84], [-0.02, -9.01, 9.88], [0.02, -6.74, 11.39], [3.88, -6.76, 11.4], [1.95, -7.87, 13.18], [-1.95, -7.87, 13.18], [-0.0, -9.0, 14.96], [1.95, -5.62, 14.96], [3.9, -6.75, 16.45], [0.0, -6.75, 16.45], [1.95, -7.87, 17.94], [-1.95, -7.87, 17.94], [1.95, -5.62, 19.73], [0.0, -9.0, 19.73], [-0.02, -6.76, 21.49], [-1.94, -10.12, 21.49], [-1.97, -7.89, 23.06], [1.96, -7.87, 23.03], [1.94, -5.62, 24.55], [-0.01, -8.99, 24.58], [-0.0, -6.72, 26.03], [-1.97, -3.39, 6.92], [-3.9, -4.5, 8.35], [-0.0, -4.5, 8.3], [0.01, -2.24, 9.84], [-1.97, -5.63, 9.88], [-1.93, -3.36, 11.39], [1.93, -3.38, 11.4], [0.0, -4.5, 13.18], [-3.9, -4.5, 13.18], [-1.95, -5.62, 14.96], [-0.0, -2.25, 14.96], [1.95, -3.37, 16.45], [-1.95, -3.37, 16.45], [0.0, -4.5, 17.94], [-3.9, -4.5, 17.94], [0.0, -2.25, 19.73], [-1.95, -5.62, 19.73], [-1.97, -3.38, 21.48], [-3.88, -6.74, 21.48], [-3.91, -4.51, 23.05], [0.02, -4.49, 23.0], [0.01, -2.25, 24.52], [-1.94, -5.62, 24.57], [-1.86, -3.36, 25.99], [1.92, -10.14, 6.92], [-0.0, -11.25, 8.35], [3.89, -11.25, 8.3], [3.91, -8.99, 9.84], [1.93, -12.38, 9.88], [1.96, -10.11, 11.39], [5.83, -10.13, 11.4], [3.9, -11.25, 13.18], [0.0, -11.25, 13.18], [1.95, -12.37, 14.96], [3.9, -9.0, 14.96], [5.84, -10.12, 16.45], [1.95, -10.12, 16.45], [3.9, -11.25, 17.94], [0.0, -11.25, 17.94], [3.9, -9.0, 19.73], [1.95, -12.37, 19.73], [1.92, -10.13, 21.5], [0.01, -13.49, 21.49], [-0.03, -11.26, 23.07], [3.91, -11.24, 23.02], [3.88, -9.0, 24.56], [-3.89, -2.25, 24.58], [1.92, -10.13, 26.02], [2.02, -8.3, 54.52], [3.0, -6.61, 52.66], [2.02, -8.3, 50.8], [3.0, -6.61, 47.22], [2.02, -8.29, 45.36], [2.99, -6.61, 43.5], [2.02, -8.29, 39.82], [3.0, -6.61, 37.96], [2.02, -8.29, 36.1], [3.0, -6.59, 32.52], [2.04, -8.27, 30.67], [3.01, -6.6, 28.78], [2.02, -4.92, 54.52], [-2.85, -6.61, 52.66], [2.02, -4.93, 50.8], [-2.85, -6.61, 47.22], [2.02, -4.92, 45.36], [-2.85, -6.61, 43.5], [2.02, -4.92, 39.82], [-2.85, -6.61, 37.96], [2.02, -4.92, 36.1], [-2.84, -6.61, 32.51], [2.04, -4.91, 30.65], [-2.85, -6.6, 28.78], [-0.9, -9.99, 54.52], [0.07, -8.3, 52.66], [-0.9, -9.99, 50.8], [0.07, -8.29, 47.22], [-0.9, -9.98, 45.36], [0.07, -8.29, 43.5], [-0.9, -9.98, 39.82], [0.07, -8.29, 37.96], [-0.9, -9.98, 36.1], [0.08, -8.29, 32.5], [-0.9, -9.99, 30.66], [0.09, -8.3, 28.83], [-0.9, -6.61, 54.52], [0.07, -4.92, 52.66], [-0.9, -6.61, 50.8], [0.07, -4.92, 47.22], [-0.9, -6.6, 45.36], [0.07, -4.92, 43.5], [-0.9, -6.61, 39.82], [0.07, -4.92, 37.96], [-0.9, -6.61, 36.1], [0.09, -4.92, 32.51], [-0.9, -6.59, 30.65], [0.09, -4.9, 28.8], [-0.9, -3.24, 54.52], [0.07, -1.55, 52.66], [-0.9, -3.24, 50.8], [0.07, -1.54, 47.22], [-0.9, -3.23, 45.36], [0.07, -1.54, 43.5], [-0.9, -3.23, 39.82], [0.07, -1.55, 37.96], [-0.9, -3.23, 36.1], [0.08, -1.54, 32.53], [-0.88, -3.22, 30.66], [0.08, -1.54, 28.79], [4.95, -9.99, 54.52], [0.07, -11.67, 52.66], [4.95, -9.99, 50.8], [0.07, -11.67, 47.22], [4.94, -9.98, 45.36], [0.07, -11.67, 43.5], [4.94, -9.98, 39.82], [0.07, -11.67, 37.96], [4.94, -9.98, 36.1], [0.08, -11.65, 32.54], [4.98, -9.97, 30.67], [0.08, -11.66, 28.79], [-3.82, -4.92, 54.52], [-2.85, -3.24, 52.66], [-3.82, -4.93, 50.8], [-2.85, -3.23, 47.22], [-3.82, -4.92, 45.36], [-2.85, -3.23, 43.5], [-3.82, -4.92, 39.82], [-2.85, -3.23, 37.96], [-3.82, -4.92, 36.1], [-2.84, -3.23, 32.51], [-3.83, -4.93, 30.66], [-2.86, -3.23, 28.86], [2.02, -11.67, 54.52], [3.0, -9.99, 52.66], [2.02, -11.67, 50.8], [3.0, -9.98, 47.22], [2.02, -11.67, 45.36], [2.99, -9.98, 43.5], [2.02, -11.67, 39.82], [3.0, -9.98, 37.96], [2.02, -11.67, 36.1], [3.01, -9.97, 32.51], [2.01, -11.65, 30.67], [3.02, -9.97, 28.86]], "relaxed_positions_A": [[-0.03, -6.76, 6.92], [-1.95, -7.87, 8.35], [1.94, -7.87, 8.3], [1.96, -5.62, 9.84], [-0.02, -9.01, 9.88], [0.02, -6.74, 11.39], [3.88, -6.76, 11.4], [1.95, -7.87, 13.18], [-1.95, -7.87, 13.18], [0.0, -9.0, 14.96], [1.95, -5.62, 14.96], [3.9, -6.75, 16.45], [0.0, -6.75, 16.45], [1.95, -7.87, 17.94], [-1.95, -7.87, 17.94], [1.95, -5.62, 19.73], [0.0, -9.0, 19.73], [-0.01, -6.76, 21.52], [-1.94, -10.12, 21.52], [-1.97, -7.89, 23.03], [1.97, -7.86, 23.01], [1.95, -5.62, 24.5], [-0.01, -9.0, 24.51], [0.01, -6.73, 25.92], [-1.97, -3.39, 6.92], [-3.9, -4.5, 8.35], [-0.0, -4.5, 8.3], [0.01, -2.24, 9.84], [-1.97, -5.63, 9.88], [-1.93, -3.36, 11.39], [1.93, -3.38, 11.4], [0.0, -4.5, 13.18], [-3.9, -4.5, 13.18], [-1.95, -5.62, 14.96], [0.0, -2.25, 14.96], [1.95, -3.37, 16.45], [-1.95, -3.37, 16.45], [0.0, -4.5, 17.94], [-3.9, -4.5, 17.94], [0.0, -2.25, 19.73], [-1.95, -5.62, 19.73], [-1.96, -3.38, 21.52], [-3.88, -6.74, 21.52], [-3.91, -4.51, 23.03], [0.02, -4.49, 23.0], [0.01, -2.25, 24.48], [-1.95, -5.63, 24.51], [-1.9, -3.37, 25.88], [1.92, -10.14, 6.92], [-0.0, -11.25, 8.35], [3.89, -11.25, 8.3], [3.91, -8.99, 9.84], [1.93, -12.38, 9.88], [1.96, -10.11, 11.39], [5.83, -10.13, 11.4], [3.9, -11.25, 13.18], [0.0, -11.25, 13.18], [1.95, -12.37, 14.96], [3.9, -9.0, 14.96], [5.84, -10.12, 16.45], [1.95, -10.12, 16.45], [3.9, -11.25, 17.94], [0.0, -11.25, 17.94], [3.9, -9.0, 19.73], [1.95, -12.37, 19.73], [1.93, -10.13, 21.53], [0.01, -13.49, 21.52], [-0.02, -11.26, 23.03], [3.92, -11.23, 23.01], [3.9, -9.0, 24.5], [-3.9, -2.26, 24.52], [1.93, -10.12, 25.89], [2.03, -8.29, 54.48], [3.0, -6.6, 52.62], [2.03, -8.29, 50.76], [3.0, -6.59, 47.18], [2.03, -8.28, 45.32], [3.0, -6.59, 43.46], [2.03, -8.28, 39.78], [3.0, -6.6, 37.92], [2.03, -8.28, 36.06], [3.01, -6.59, 32.52], [2.04, -8.26, 30.65], [3.01, -6.6, 28.76], [2.03, -4.91, 54.48], [-2.84, -6.6, 52.62], [2.03, -4.91, 50.76], [-2.84, -6.59, 47.18], [2.03, -4.91, 45.32], [-2.84, -6.59, 43.46], [2.03, -4.91, 39.78], [-2.84, -6.6, 37.92], [2.03, -4.91, 36.06], [-2.84, -6.6, 32.51], [2.05, -4.91, 30.64], [-2.84, -6.6, 28.76], [-0.89, -9.97, 54.48], [0.08, -8.29, 52.62], [-0.89, -9.98, 50.76], [0.08, -8.28, 47.18], [-0.89, -9.97, 45.32], [0.08, -8.28, 43.46], [-0.89, -9.97, 39.78], [0.08, -8.28, 37.92], [-0.89, -9.97, 36.06], [0.08, -8.28, 32.5], [-0.9, -9.99, 30.64], [0.09, -8.29, 28.81], [-0.89, -6.6, 54.48], [0.08, -4.91, 52.62], [-0.89, -6.6, 50.76], [0.08, -4.91, 47.18], [-0.89, -6.59, 45.32], [0.08, -4.91, 43.46], [-0.89, -6.59, 39.78], [0.08, -4.91, 37.92], [-0.89, -6.6, 36.06], [0.09, -4.91, 32.5], [-0.91, -6.59, 30.65], [0.09, -4.9, 28.79], [-0.89, -3.23, 54.48], [0.08, -1.54, 52.62], [-0.89, -3.23, 50.76], [0.08, -1.53, 47.18], [-0.89, -3.22, 45.32], [0.08, -1.53, 43.46], [-0.89, -3.22, 39.78], [0.08, -1.53, 37.92], [-0.89, -3.22, 36.06], [0.09, -1.53, 32.53], [-0.87, -3.21, 30.65], [0.09, -1.53, 28.77], [4.96, -9.97, 54.48], [0.08, -11.66, 52.62], [4.96, -9.98, 50.76], [0.08, -11.66, 47.18], [4.95, -9.97, 45.32], [0.08, -11.66, 43.46], [4.95, -9.97, 39.78], [0.08, -11.66, 37.92], [4.95, -9.97, 36.06], [0.08, -11.65, 32.53], [4.98, -9.97, 30.65], [0.08, -11.66, 28.77], [-3.81, -4.91, 54.48], [-2.84, -3.23, 52.62], [-3.81, -4.91, 50.76], [-2.84, -3.22, 47.18], [-3.81, -4.91, 45.32], [-2.84, -3.22, 43.46], [-3.81, -4.91, 39.78], [-2.84, -3.22, 37.92], [-3.81, -4.91, 36.06], [-2.84, -3.23, 32.5], [-3.83, -4.93, 30.65], [-2.85, -3.22, 28.84], [2.03, -11.66, 54.48], [3.0, -9.97, 52.62], [2.03, -11.66, 50.76], [3.0, -9.97, 47.18], [2.03, -11.65, 45.32], [3.0, -9.97, 43.46], [2.03, -11.66, 39.78], [3.0, -9.97, 37.92], [2.03, -11.66, 36.06], [3.01, -9.97, 32.51], [2.01, -11.65, 30.66], [3.02, -9.97, 28.83]], "largest_force_eV_per_A": 0.021}, "notes_on_the_results": {"warnings": ["NaTmS₂'s bare levels, and so the dipole, are those of its partly filled plane, and may be far from a real surface's. So may the line-up, where the crystals hardly bond.", "In the slab of MoTe₂, the elements' potentials have shifted from the bulk's by amounts that differ by 0.28 eV, and their mean places its edges."]}, "run_times": ["structure search with the learned potential PET-MAD and D3 (168 atoms): 140 s on 16 vCPUs (Intel Xeon).", "r²SCAN+rVV10 potentials and edges of a bulk crystal in our DFT code, 2 runs (4 to 6 atoms): 4 to 8 s each on 16 vCPUs (AMD EPYC, Intel Xeon).", "HSE06 band edges of a bulk crystal in our DFT code (4 atoms): 19 s on 16 vCPUs (AMD EPYC).", "HSE06 band edges of a bulk crystal in our DFT code (6 atoms): 31 s on 16 vCPUs (Intel Xeon).", "r²SCAN+rVV10 relaxation of a slab in our DFT code, 3 runs (72 to 168 atoms): 109 to 1,766 s each on 16 vCPUs (Intel Xeon).", "r²SCAN+rVV10 single point of a slab in our DFT code, 3 runs (72 to 168 atoms): 68 to 557 s each on 16 vCPUs (Intel Xeon)."]}